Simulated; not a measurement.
{"property": "segregation of a dopant, solute or vacancy to a planar fault", "host": "InP", "host_structure": "zinc-blende", "fault": "coherent twin boundary on (1 1 1)", "guest": "C on a site of In, at a charge of +1", "series": ["Guests on sites of In at the coherent twin boundary on (1 1 1) in zinc-blende InP"], "definition": "A segregation energy is that of the cell with the guest at a site, less that with it at the reference, 8.2 Å from the fault's middle. A negative one means that the fault binds the guest. The twin is a rotated one, which keeps the crystal's polarity. The cell has a uniform background of opposite charge, and no free carriers. The record is for this charge alone, which needn't be the stable one. The fault is polar: in r²SCAN an electron's potential energy steps by +0.015 eV across it, as the height rises towards the cation face. So a positive guest lies 0.015 eV higher anywhere below the fault, until free carriers screen the step. Its energies are shifted to count from the crystal on the other side, with the repeated cell's own field taken out. Every method takes r²SCAN's step, so they agree more than they otherwise would. ", "method": "r²SCAN in VASP 6.6.1, with plane waves and PAW, in a fixed periodic cell of 240 sites, in which the faults lie 17 Å apart and the guest 14.6 Å from its images. The learned potential PET-MAD, which knows no charge, relaxed 20 starts, with the guest or its neighbours pushed off each site. r²SCAN relaxed every atom, from each ideal site and from a form off it, shaken and without symmetry. It took the PAW files P, In and C, and our own optimiser moved the atoms. Any Bader charges are critic2's, on VASP's grid, and any moments are within the PAW spheres. The plane waves had a cutoff of 500 eV, with Gaussian smearing of 0.01 eV, and energies are taken to zero width. The k-mesh was 2×2×1, shifted off Γ. Each final structure was run with and without spin, unless it had closed shells and a gap of over 0.4 eV, and the lower state kept. HSE06 and PBEsol repeated the main sites as single points on r²SCAN's structures, at 500 and 500 eV. The structures were scaled by 0.998 for PBEsol, which brings the pure host to that functional's own volume. HSE06 began from r²SCAN's spin, at the one k-point (¼, ¼, ¼) and with a coarser grid for the orbitals, and its energies add r²SCAN's change from those to its own mesh and grid. There is no spin–orbit coupling, and no vibration or temperature. Neighbours are listed out to 3.14 Å, or to 1.22 times the nearest one's distance if that is more. The clean fault's and the perfect crystal's values are from smaller cells, with their own meshes and cutoffs. VASP's warning BRMIX is harmless where it comes from starting a charged cell with neutral atoms' densities.", "known_errors": "No segregation energy has been checked against a measurement. Wider or longer cells moved ten guests' energies by 0.003 eV (3%) on average, and at most by 0.019. A search with about three times the starts, and harder shakes, changed one of 32 cases drawn at random by over 0.01 eV: an interstitial H, by 0.08. None of those guests had a lone pair. Any checks and tests that are quoted were made in another program, our DFT code, on like cells. On 33 cases in semiconductors, the two programs' segregation energies differed on average by 0.005 eV (2%) in r²SCAN and 0.004 (2%) in HSE06, and at most by 0.04 of 1.5 eV.", "segregation_energy_on_the_site_nearest_the_fault's_middle_eV": {"r2SCAN": 0.053, "HSE06": 0.043, "PBEsol": 0.042}, "agreement": "The methods agree on the sign. They span 0.011, or 24% of their mean size.", "lowest_site_near_the_fault": {"height_ang": 2.15, "segregation_energy_eV": {"r2SCAN": -0.034, "HSE06": -0.035, "PBEsol": -0.04}}, "sites": [{"height_ang": -1.29, "segregation_energy_eV": {"r2SCAN": 0.053, "HSE06": 0.043, "PBEsol": 0.042}, "r2SCAN": {"without_the_guest": {"stacking": "hexagonal", "neighbours_ang": "3 P at 2.576, 1 P at 2.582"}, "neighbours_ang": "3 P at 1.991, 1 P at 2.015", "move_off_the_site_ang": 0.02, "bader_charge_e": -0.9, "gap_on_a_mesh_that_misses_the_band_edges_eV": 1.06}}, {"height_ang": 2.15, "segregation_energy_eV": {"r2SCAN": -0.034, "HSE06": -0.035, "PBEsol": -0.04}, "r2SCAN": {"without_the_guest": {"stacking": "cubic", "neighbours_ang": "4 P at 2.574"}, "neighbours_ang": "1 P at 1.987, 3 P at 1.993", "move_off_the_site_ang": 0.01, "bader_charge_e": -0.9, "gap_on_a_mesh_that_misses_the_band_edges_eV": 1.07}}, {"height_ang": -4.73, "segregation_energy_eV": {"r2SCAN": 0.032}, "r2SCAN": {"without_the_guest": {"stacking": "cubic", "neighbours_ang": "4 P at 2.575"}, "neighbours_ang": "1 P at 1.988, 3 P at 1.997", "move_off_the_site_ang": 0.01, "bader_charge_e": -0.9, "gap_on_a_mesh_that_misses_the_band_edges_eV": 1.06}}, {"height_ang": 5.58, "segregation_energy_eV": {"r2SCAN": -0.002}, "r2SCAN": {"without_the_guest": {"stacking": "cubic", "neighbours_ang": "4 P at 2.575"}, "neighbours_ang": "1 P at 1.987, 3 P at 1.997", "move_off_the_site_ang": 0.01, "bader_charge_e": -0.9, "gap_on_a_mesh_that_misses_the_band_edges_eV": 1.06}}, {"height_ang": -8.16, "role": "the reference", "stands_at_eV": 0.015, "r2SCAN": {"without_the_guest": {"stacking": "cubic", "neighbours_ang": "4 P at 2.575"}, "neighbours_ang": "1 P at 1.987, 3 P at 1.997", "move_off_the_site_ang": 0.01, "bader_charge_e": -0.9, "gap_on_a_mesh_that_misses_the_band_edges_eV": 1.07}}], "clean_fault_r2SCAN": {"energy_mJ_per_m2": 8.3, "expansion_along_the_normal_ang": 0.007, "volume_for_each_site_ang3": 26.29}, "perfect_crystal_r2SCAN": {"space_group": "F-43m (216)", "unstrained_cell_to_which_the_indices_refer": {"a_ang": 5.946, "b_ang": 5.946, "c_ang": 5.946, "alpha": 90.0, "beta": 90.0, "gamma": 90.0}, "bulk_modulus_at_fixed_shape_and_sites_GPa": 70, "unstrained_gap_on_its_own_denser_mesh_eV": 0.94}, "structures_r2SCAN": {"about": "The atoms are those nearest the guest, in Å from it, with z along the fault's normal.", "cell_ang": [[12.614, -7.283, 0.0], [0.0, 14.566, 0.0], [0.0, 0.0, 34.347]], "at_a_height_of_-1.29_ang": ["C 0.000 0.000 0.000", "P 1.629 0.939 -0.651", "P 0.000 -1.881 -0.651", "P -1.629 0.940 -0.652", "P -0.001 -0.002 2.015", "In -1.988 1.147 -3.312", "In 1.991 1.147 -3.311", "In 0.002 -2.298 -3.311", "In 2.051 1.184 3.293", "In -2.055 1.183 3.292", "In -0.002 -2.373 3.293", "In -4.059 -0.066 0.044", "In -1.973 3.547 0.043", "In 1.974 3.548 0.043", "In 4.060 -0.066 0.043", "In -2.085 -3.484 0.044", "In 2.086 -3.484 0.043"], "at_the_reference": ["C 0.000 0.000 0.000", "P 0.000 0.000 1.987", "P 1.630 0.941 -0.665", "P 0.000 -1.883 -0.666", "P -1.631 0.942 -0.666", "In 0.000 2.373 3.268", "In -2.055 -1.187 3.268", "In 2.055 -1.187 3.268", "In 1.988 1.147 -3.329", "In 0.000 -2.296 -3.329", "In -1.987 1.147 -3.329", "In -4.060 -0.047 0.020", "In 1.990 3.540 0.020", "In 4.060 -0.047 0.020", "In -2.071 -3.493 0.020", "In 2.071 -3.493 0.019", "In -1.990 3.540 0.020"]}, "run_times": ["r²SCAN relaxation of the perfect crystal, in VASP (2 atoms): 128 s on 16 vCPUs (AMD EPYC).", "r²SCAN relaxation of a fault, with single points of it and of the perfect crystal, in VASP, 2 runs (20 to 40 atoms): 197 to 671 s each on 32 vCPUs (AMD EPYC).", "a search of a guest's sites and forms on the learned potential PET-MAD (240 atoms): 67 s on 16 vCPUs (Intel Xeon).", "r²SCAN runs of the wide cell without a guest, in VASP, 2 runs (240 atoms): 2,155 to 3,933 s each on 32 vCPUs (AMD EPYC).", "r²SCAN relaxation and single point of a guest at one site, in VASP, 10 runs (240 atoms): 7,645 to 15,103 s each on 32 vCPUs (AMD EPYC, Intel Xeon).", "HSE06 single points on r²SCAN's structures, in VASP, 3 runs (240 atoms): 5,789 to 10,296 s each on 32 vCPUs (AMD EPYC, Intel Xeon).", "PBEsol search for the perfect crystal's volume, in VASP (2 atoms): 20 s on 16 vCPUs (AMD EPYC).", "PBEsol single points on r²SCAN's structures, in VASP, 3 runs (240 atoms): 941 to 1,568 s each on 32 vCPUs (AMD EPYC)."]}